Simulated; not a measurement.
{"formula": "Ni15GaSi4", "space_group": "P4/mmm", "property": "magnetic ground state among collinear orders", "method": {"name": "r²SCAN", "program": "dft", "known_error": "On metals of V to Ni other than oxides and halides in our tests, it told rightly whether a magnet has a net moment or is an antiferromagnet in 82 of 96, made strong magnets' net moments 14% too large on average, and gave moments to 13 of 22 that have no magnetic order. Its competing phases and elements may have used any of our builds. Put on one zero, their energies agreed within 0.13 meV per atom in nine of ten, but about one magnetic run in fifty ended in another state."}, "notes": ["The moments are spins alone, and a site's is that within a sphere whose radius is about 0.4 of its atom's shortest bond.", "A label such as Ni1 counts that element's sites, in the structure's order.", "Moments that are too large can reverse the polarisation's sign, as they do in iron.", "In our tests r²SCAN made most magnetic metals' net moments too large, a few by over half. A weak moment can be several times too large, and even a large one may not be real."], "caution": "Some of these results are doubtful; see the notes after them.", "structure": {"cell": {"a": 3.48, "c": 17.396}, "sites": [["Ni", "1a", 0, 0, 0], ["Ni", "2e", 0, 0.5, 0.5], ["Ni", "2g", 0, 0, 0.2032], ["Ni", "2g", 0, 0, 0.4009], ["Ni", "4i", 0, 0.5, 0.1044], ["Ni", "4i", 0, 0.5, 0.3017], ["Ga", "1c", 0.5, 0.5, 0], ["Si", "2h", 0.5, 0.5, 0.201], ["Si", "2h", 0.5, 0.5, 0.4006]], "relaxed_in": "r²SCAN", "starting_structure": "a guess, made by putting other elements into another crystal's structure, and relaxing or resizing it with learned potentials"}, "values": {"magnetic_order": "ferromagnetic", "kind_of_order_is_decided_in_this_method": false, "net_moment_μB_per_formula_unit": 1.76, "magnetisation_T": 0.097, "site_moments_μB": {"Ni1": 0.26, "Ni2": 0.05, "Ni3": 0.17, "Ni4": 0.08, "Ni5": 0.22, "Ni6": 0.11}, "spin_polarisation_at_fermi_level_percent": -70, "list_of_orders": [{"order": "parallel spins", "energy_meV_per_magnetic_atom": 0}, {"order": "spins opposed in none of the Ni5–Ni5 pairs at 3.63 Å and all of the Ni3–Ni3 pairs at 10.33 Å", "energy_meV_per_magnetic_atom": 0.4}, {"order": "spins opposed in all of the Ni5–Ni5 pairs at 3.63 Å and all of the Ni3–Ni3 pairs at 10.33 Å (0.2 μB on only 2/7 of the Ni)", "energy_meV_per_magnetic_atom": 4.8}]}, "ground_state": {"method": "r²SCAN", "program": "dft", "energy_above_hull_meV_per_atom": 0}, "notes_on_the_results": {"notes": ["By their coarse meshes of k-points, the list's energies can be several meV off.", "The polarisation is averaged over about 0.1 eV, and is negative since it favours the minority spin.", "The magnetic order is undecided, since the lowest states are too close to rank with confidence. One of them has opposed spins and no net moment, and the values are for another. DFT often gives a metal weak moments that the real one lacks, so this one's may not be real.", "This is the lowest state found from 42 collinear starts. The list's distances and energies, per magnetic atom, are from rougher runs with fewer k-points, on the structure relaxed from parallel spins. With the full k-points, and relaxed only where that promised a gain, the best other state lies 0.7 meV per magnetic atom higher. The list leaves out the state without moments, which lies at +7.6. The atoms that count as magnetic here are 47% of the Ni."]}}